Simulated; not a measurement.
{"material": "C2/m Ni₃Sn₄(100) on Pbcm TlF(100)", "family": "metals on semiconductors and insulators", "design": {"substrate": "TlF", "film": "Ni3Sn4", "fit": 1}, "method": "One abrupt interface between two stoichiometric slabs in vacuum, at 0 K, with the film strained to the substrate. Indices are on the axes of each space group's standard setting. Each crystal was relaxed beforehand in r²SCAN+rVV10 in VASP. The learned potential PET-MAD ranked its faces and endings, and with D3 chose the arrangement, and but for magnetic metals and some other magnets set the film's thinning and inner displacements and each slab's far face, which DFT holds as they are. r²SCAN+rVV10 in our DFT code (PAW, 480 eV, dipole correction) relaxed up to 6 Å on each side of the interface, and the same atoms of each slab alone, for up to three pairs of endings. The values are those of the pair with the highest work of separation less the cost of its two cuts, which is the potential's less what the bare slabs gain in DFT. That pair's bare film is then compared, by its shape, with a table, made once beforehand, of the substrates that this library's calculations relaxed for the same cut of its face. Here the most like of them lies clearly above the lowest in a cell that tiles this one, of those with no more paired anions. So the film is also started from that lowest slab, strained to fit, and relaxed and run in the same way as the search's. It ends 0.44 J/m² lower, so the work of separation, the film's bare levels and the dipole are that film's. Band edges are those of the unstrained bulk crystals in HSE06, plus any spin–orbit shift, lined up by the atoms' potentials in each slab's middle, and followed to the interface along any field there. The spin–orbit shifts of TlF are HSE06's own, on that build. They're how far the whole zone's edges move, against the mean potential, when the coupling is turned on.", "check_against_measurements": {"summary": "The barriers were compared with published measurements on 249 pairs, whatever face was measured and with a pair's two barriers related by its measured gap, and were 0.45 eV off for electrons and 0.53 for holes (root mean square), with the largest misses on wide gaps. Their differences between two substrates under one metal beat predicting none, though for electrons only narrowly without the gaps of over 5 eV, but those between two metals on one substrate didn't: they were 0.44 eV off against 0.38, though 70% of those measured at 0.2 eV or more had the right sign. The works were compared with those of 62 pairs, mostly from liquid drops on ceramics or glass and then raised by 28% (the median by which the solid metals' calculated surface energies exceed their liquids' measured surface tensions), and were 0.76 J/m² too high on average, most of all on nitrides, SiC and diamond, and their differences were worse than predicting none (1.04 against 0.54 J/m²). The dipole is unchecked. Where two metals' barriers were calculated to differ by 0.65 eV or more, the measured difference was typically a third of that, so a ranking of metals is the calculation's, and may not hold in real contacts. The 25 electron barriers that were calculated at 0.6 eV or less, with 1.5 eV or more for holes, were 0.5 eV too low on average. About a fifth of the library was added after this comparison: most of its magnets, ordered alloys and semimetals, every crystal of over 24 atoms, and those with Pr, Nd or a noble gas. Eleven electron barriers with those metals, seven of them Cr's, were then 0.77 eV off, or 0.43 without Cr on BN, which was 2.2 eV too low. Three more were stopped unfinished.", "properties": {"electron barrier": {"bar": "missed, with an error in a change of substrate of 0.63 eV, against a bar of 0.40 and 1.31 for predicting no change", "least_change_taken_as_resolved": "0.65 eV"}, "hole barrier": {"bar": "missed, with an error in a change of substrate of 0.80 eV, against a bar of 0.40 and 1.71 for predicting no change", "least_change_taken_as_resolved": "0.8 eV"}}, "failed": {"a barrier's change between two metals on one substrate": "an error of 0.44 eV, against a bar of 0.40 and 0.38 for predicting no change", "work of separation": "an error in a change of 1.04 J/m², against a bar of 0.45 and 0.54 for predicting no change"}}, "known_limit": "Against measurements of liquid metals on crystals with a gap, this method's works of separation did worse than predicting no change. They are those of ideal, clean faces, and can be many times the measured ones, above all on diamond, SiC and nitrides.", "warnings": ["Nothing tests how far the two crystals would react in time, or whether this interface could be grown. Other faces, endings or oxygen contents can give very different values."], "caution": "Some of these results are doubtful; see the notes after them.", "substrate": {"formula": "TlF", "space_group": "Pbcm", "lattice_lengths_A": [6.046, 5.356, 5.044], "face": "(100)", "cells_in_the_ending": 1, "outer_planes_before_relaxing": "Tl₂, F₂ at 0.8 Å, F₂ at 2.4 Å", "on_the_relaxed_bare_face": "each element's outermost atom lies at a depth of 0.0 Å for Tl and 0.8 Å for F", "hse06_gap_eV": 3.43, "r2scan_rvv10_gap_without_spin_orbit_coupling_eV": 3.12, "spin_orbit_coupling_included": true, "bare_ionisation_energy_eV": 6.09, "bare_electron_affinity_eV": 2.66}, "film": {"formula": "Ni3Sn4", "space_group": "C2/m", "lattice_lengths_A": [12.135, 4.041, 5.201], "face": "(100)", "cells_in_the_ending": 1, "outer_planes_before_relaxing": "Ni, Sn at 0.8 Å, Sn at 2.0 Å, Ni at 2.5 Å", "on_the_relaxed_bare_face": "each element's outermost atom lies at a depth of 0.0 Å for Ni and 0.4 Å for Sn", "note": "The lattice lengths are the unstrained crystal's, and the bare levels the strained film's.", "bare_work_function_eV": 4.36}, "fit": "4 cells of Ni₃Sn₄(100) on 3 of TlF(100), with [001] along [001], in 81.0 Å² and 128 atoms; the film is strained by −0.6% and −3.0% in the plane and +1.7% along its normal", "values": {"electron_barrier_eV": null, "hole_barrier_eV": null, "work_of_separation_J_per_m2": 0.32, "shortest_distance_across_A": 1.95, "interface_dipole_eV": null}, "standard_errors": {}, "definitions": {"electron_barrier_eV": "The substrate's conduction edge less the Fermi level.", "hole_barrier_eV": "The Fermi level less the substrate's valence edge.", "work_of_separation_J_per_m2": "The energy to part the interface into two relaxed slabs, with the film still strained.", "shortest_distance_across_A": "The shortest distance between an atom of the substrate and one of the film.", "interface_dipole_eV": "How far joining raises the film's levels against the substrate's, from where a common vacuum level puts them."}, "search": ["the learned potential PET-MAD, with D3's dispersion, relaxed 30 placings of 3 pairs of endings, and has a work of separation of 0.75 J/m² for this one, against its own bare slabs", "TlF ends, before relaxing and in one cell of its face, in Tl₂, F₂ at 0.8 Å, F₂ at 2.4 Å", "Ni₃Sn₄ ends, before relaxing and in one cell of its face, in Ni, Sn at 0.8 Å, Sn at 2.0 Å, Ni at 2.5 Å"], "other_endings": null, "bonding": "shortest distance across 1.95 Å (Ni–F, the film's atom first); contacts within 1.17 times their covalent radii and 0.7 Å of both atoms' shortest: Ni–F 1.2 per nm² at 1.95 Å, Ni–Tl 3.7 per nm² at 2.52–2.58 Å", "structure": {"cell_A": [[5.044, 0.0, 0.0], [0.0, 16.067, 0.0], [0.0, 0.0, 43.2]], "symbols": "Tl Tl F F F F Tl Tl Tl Tl F F F F Tl Tl Tl Tl F F F F Tl Tl Tl Tl F F F F Tl Tl Tl Tl F F F F Tl Tl Tl Tl F F F F Tl Tl Tl Tl F F F F Tl Tl Tl Tl F F F F Tl Tl Tl Tl F F F F Tl Tl Sn Sn Ni Ni Sn Sn Ni Sn Sn Ni Ni Sn Sn Ni Sn Sn Ni Ni Sn Sn Ni Sn Sn Ni Ni Sn Sn Ni Sn Sn Ni Ni Sn Sn Ni Sn Sn Ni Ni Sn Sn Ni Sn Sn Ni Ni Sn Sn Ni Sn Sn Ni Ni Sn Sn Ni", "substrate_atoms": 72, "positions_from_the_learned_potential_A": [[1.26, 2.63, 7.34], [3.78, 0.07, 7.34], [1.27, 5.04, 8.1], [3.79, 3.02, 8.1], [3.78, 0.34, 9.76], [1.26, 2.35, 9.77], [3.78, 2.74, 10.52], [1.26, 5.29, 10.52], [1.26, 2.61, 13.44], [3.78, 0.07, 13.44], [1.26, 5.02, 14.19], [3.78, 3.01, 14.19], [3.78, 0.34, 15.86], [1.26, 2.34, 15.86], [3.78, 2.75, 16.61], [1.26, 5.29, 16.61], [1.19, 2.61, 19.67], [3.73, 0.06, 19.42], [1.3, 5.0, 20.35], [3.69, 2.77, 20.38], [3.63, 0.57, 23.08], [1.07, 2.4, 22.11], [3.72, 3.07, 22.72], [1.32, 5.41, 22.9], [1.26, 7.98, 7.34], [3.78, 5.42, 7.34], [1.27, 10.39, 8.1], [3.79, 8.37, 8.1], [3.78, 5.69, 9.76], [1.26, 7.7, 9.77], [3.78, 8.1, 10.52], [1.26, 10.65, 10.52], [1.26, 7.96, 13.44], [3.78, 5.43, 13.44], [1.26, 10.37, 14.19], [3.78, 8.37, 14.19], [3.78, 5.69, 15.86], [1.26, 7.7, 15.86], [3.78, 8.1, 16.61], [1.26, 10.64, 16.61], [1.25, 7.92, 19.49], [3.77, 5.36, 19.53], [1.31, 10.34, 20.17], [3.78, 8.29, 20.23], [3.84, 5.81, 21.89], [1.21, 7.81, 21.93], [3.79, 8.14, 22.56], [1.33, 10.55, 22.75], [1.26, 13.34, 7.34], [3.78, 10.78, 7.34], [1.27, 15.75, 8.1], [3.79, 13.73, 8.1], [3.78, 11.05, 9.76], [1.26, 13.06, 9.77], [3.78, 13.45, 10.52], [1.26, 16.0, 10.52], [1.26, 13.32, 13.44], [3.78, 10.78, 13.44], [1.26, 15.73, 14.19], [3.78, 13.73, 14.19], [3.78, 11.05, 15.86], [1.26, 13.05, 15.86], [3.78, 13.46, 16.61], [1.26, 16.0, 16.61], [1.22, 13.31, 19.55], [3.79, 10.72, 19.42], [1.24, 15.78, 20.22], [3.73, 13.79, 20.38], [3.85, 10.9, 21.8], [1.14, 13.05, 21.93], [3.73, 13.19, 22.64], [1.15, 15.9, 22.83], [4.01, 14.49, 35.86], [1.82, 12.48, 34.9], [4.4, 12.48, 34.12], [2.93, 14.49, 33.37], [0.44, 14.49, 32.89], [3.2, 12.48, 31.74], [1.88, 14.48, 30.84], [0.52, 0.43, 29.98], [3.34, 14.48, 28.82], [0.85, 14.49, 28.3], [4.44, 0.44, 27.55], [1.88, 12.48, 26.85], [4.85, 14.55, 25.87], [3.57, 12.61, 25.08], [4.01, 2.44, 35.86], [1.82, 0.43, 34.9], [4.4, 0.43, 34.12], [2.93, 2.44, 33.37], [0.44, 2.44, 32.89], [3.2, 0.43, 31.74], [1.88, 2.44, 30.84], [0.52, 4.46, 29.96], [3.35, 2.45, 28.82], [0.85, 2.44, 28.31], [4.42, 4.43, 27.56], [1.95, 0.43, 26.87], [4.9, 2.41, 25.86], [3.58, 0.47, 25.01], [4.01, 6.46, 35.86], [1.82, 4.45, 34.9], [4.4, 4.45, 34.12], [2.93, 6.46, 33.37], [0.44, 6.45, 32.89], [3.2, 4.45, 31.74], [1.88, 6.45, 30.84], [0.52, 8.46, 29.93], [3.31, 6.46, 28.79], [0.82, 6.45, 28.23], [4.39, 8.46, 27.52], [1.91, 4.44, 26.85], [4.71, 6.38, 25.81], [3.55, 4.31, 25.0], [4.01, 10.48, 35.86], [1.82, 8.46, 34.9], [4.4, 8.46, 34.12], [2.93, 10.47, 33.37], [0.44, 10.47, 32.89], [3.2, 8.46, 31.74], [1.88, 10.47, 30.84], [0.52, 12.47, 29.96], [3.31, 10.45, 28.8], [0.81, 10.46, 28.24], [4.4, 12.49, 27.57], [1.86, 8.46, 26.78], [4.69, 10.52, 25.81], [3.62, 8.44, 25.04]], "relaxed_positions_A": [[1.26, 2.63, 7.34], [3.78, 0.07, 7.34], [1.27, 5.04, 8.1], [3.79, 3.02, 8.1], [3.78, 0.34, 9.76], [1.26, 2.35, 9.77], [3.78, 2.74, 10.52], [1.26, 5.29, 10.52], [1.26, 2.61, 13.44], [3.78, 0.07, 13.44], [1.26, 5.02, 14.19], [3.78, 3.01, 14.19], [3.78, 0.34, 15.86], [1.26, 2.34, 15.86], [3.78, 2.75, 16.61], [1.26, 5.29, 16.61], [1.18, 2.62, 19.66], [3.73, 0.08, 19.51], [1.28, 5.01, 20.29], [3.67, 2.82, 20.42], [3.58, 0.6, 23.08], [1.07, 2.41, 22.07], [3.62, 3.11, 22.75], [1.27, 5.47, 22.83], [1.26, 7.98, 7.34], [3.78, 5.42, 7.34], [1.27, 10.39, 8.1], [3.79, 8.37, 8.1], [3.78, 5.69, 9.76], [1.26, 7.7, 9.77], [3.78, 8.1, 10.52], [1.26, 10.65, 10.52], [1.26, 7.96, 13.44], [3.78, 5.43, 13.44], [1.26, 10.37, 14.19], [3.78, 8.37, 14.19], [3.78, 5.69, 15.86], [1.26, 7.7, 15.86], [3.78, 8.1, 16.61], [1.26, 10.64, 16.61], [1.25, 7.94, 19.46], [3.76, 5.37, 19.49], [1.31, 10.34, 20.12], [3.76, 8.32, 20.24], [3.82, 5.85, 21.81], [1.19, 7.85, 21.86], [3.77, 8.16, 22.56], [1.33, 10.57, 22.72], [1.26, 13.34, 7.34], [3.78, 10.78, 7.34], [1.27, 15.75, 8.1], [3.79, 13.73, 8.1], [3.78, 11.05, 9.76], [1.26, 13.06, 9.77], [3.78, 13.45, 10.52], [1.26, 16.0, 10.52], [1.26, 13.32, 13.44], [3.78, 10.78, 13.44], [1.26, 15.73, 14.19], [3.78, 13.73, 14.19], [3.78, 11.05, 15.86], [1.26, 13.05, 15.86], [3.78, 13.46, 16.61], [1.26, 16.0, 16.61], [1.21, 13.32, 19.55], [3.79, 10.72, 19.39], [1.24, 15.76, 20.19], [3.71, 13.8, 20.42], [3.88, 10.91, 21.74], [1.14, 13.07, 21.9], [3.7, 13.16, 22.66], [1.11, 15.95, 22.81], [3.99, 14.48, 35.87], [1.8, 12.46, 34.91], [4.38, 12.46, 34.13], [2.91, 14.47, 33.37], [0.42, 14.47, 32.9], [3.19, 12.46, 31.74], [1.86, 14.47, 30.84], [0.52, 0.41, 29.98], [3.34, 14.46, 28.84], [0.87, 14.47, 28.29], [4.45, 0.42, 27.57], [1.9, 12.46, 26.83], [4.89, 14.55, 25.87], [3.64, 12.59, 25.11], [3.99, 2.43, 35.87], [1.8, 0.41, 34.91], [4.38, 0.41, 34.13], [2.91, 2.42, 33.37], [0.42, 2.42, 32.9], [3.19, 0.41, 31.74], [1.86, 2.42, 30.84], [0.52, 4.44, 29.96], [3.35, 2.43, 28.84], [0.87, 2.42, 28.32], [4.43, 4.41, 27.56], [1.99, 0.41, 26.86], [5.0, 2.38, 25.86], [3.65, 0.47, 25.02], [3.99, 6.44, 35.87], [1.8, 4.43, 34.91], [4.38, 4.43, 34.13], [2.91, 6.44, 33.37], [0.42, 6.44, 32.9], [3.19, 4.43, 31.74], [1.86, 6.44, 30.84], [0.51, 8.45, 29.94], [3.31, 6.45, 28.81], [0.83, 6.44, 28.22], [4.39, 8.44, 27.52], [1.94, 4.43, 26.85], [4.73, 6.36, 25.81], [3.63, 4.26, 25.06], [3.99, 10.46, 35.87], [1.8, 8.45, 34.91], [4.38, 8.45, 34.13], [2.91, 10.46, 33.37], [0.42, 10.46, 32.9], [3.19, 8.45, 31.74], [1.86, 10.45, 30.84], [0.52, 12.45, 29.96], [3.3, 10.44, 28.8], [0.83, 10.45, 28.22], [4.41, 12.48, 27.57], [1.87, 8.43, 26.76], [4.74, 10.5, 25.81], [3.65, 8.43, 25.06]], "largest_force_eV_per_A": 0.043}, "notes_on_the_results": {"warnings": ["The joined cell has rearranged, moving an atom of F in TlF by 1.2 Å, and another search could end elsewhere.", "Alone, the slab of Ni₃Sn₄ has rearranged, moving an atom of Ni by 2.6 Å. Its bare levels are that slab's, and the work is measured against it.", "The joined cell is the search's own, and wasn't started again from the lower bare film, so it may not be the lowest. A lower one would have a higher work, and could have another line-up and dipole.", "The comparison with measurements had each search's own bare slabs and joined cell, so it doesn't test a work that is found this way.", "The comparison with measurements had no search of the whole zone, and took every spin–orbit shift from r²SCAN, so it doesn't test how the edges of TlF are found here."], "why_null": "Values of electron_barrier_eV, hole_barrier_eV, interface_dipole_eV and other_endings that aren't known to be sound are left out."}, "run_times": ["structure search with the learned potential PET-MAD and D3 (128 atoms): 394 s on 16 vCPUs (AMD EPYC).", "r²SCAN+rVV10 potentials and edges of a bulk crystal in our DFT code (8 atoms): 4 s on 16 vCPUs (AMD EPYC).", "HSE06 band edges of a bulk crystal in our DFT code (8 atoms): 8 s on 16 vCPUs (AMD EPYC).", "r²SCAN+rVV10 relaxation of a slab in our DFT code, 7 runs (56 to 128 atoms): 91 to 598 s each on 16 vCPUs (AMD EPYC, Intel Xeon).", "r²SCAN+rVV10 single point of a slab in our DFT code, 7 runs (56 to 128 atoms): 33 to 545 s each on 16 vCPUs (AMD EPYC, Intel Xeon).", "r²SCAN+rVV10 relaxation of the film that starts from the table's slab in our DFT code (56 atoms): 177 s on 16 vCPUs (Intel Xeon).", "r²SCAN+rVV10 single point of the film that starts from the table's slab in our DFT code (56 atoms): 79 s on 16 vCPUs (Intel Xeon).", "HSE06 band edges of TlF, at listed points and over the zone, in our DFT code (8 atoms): 10 s on 16 vCPUs (AMD EPYC).", "HSE06 band edges of TlF over the zone, without and with spin–orbit coupling, each started from r²SCAN, in our DFT code (8 atoms): 56 s on 16 vCPUs (Intel Xeon)."]}